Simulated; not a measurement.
{"material": "amorphous As₃₄Si₉Se₃₉.₉Te₁₇.₁", "family": "chalcogenide glasses", "design": {"Ge": 0, "As": 34, "Sb": 0, "Si": 9, "Ga": 0, "chalcogens": {"Se": 70, "Te": 30}}, "nominal_atomic_percent": {"As": 34, "Si": 9, "Se": 39.9, "Te": 17.1}, "method": "One small cell of this glass, which a learned potential quenched from the melt. r²SCAN-D3 in the DFT code relaxed the atoms without spin, in a cell whose volume the potential had set, and HSE06 was run on the result. A gap lies between a cell's highest filled and lowest empty levels at Γ. The gap without tail states leaves about four orbitals per hundred atoms out of each band. The formation energy is from the elements' crystals, with no correction. The quench is many orders of magnitude faster than any real melt's, and the glass has no hydrogen or pores, so a deposited film may be denser or lighter. This composition may crystallise or unmix when it is really melted. In tests r²SCAN-D3 lowered the potential's resting cells by 20 to 75 meV/atom, so the potential's structures are approximate.", "check_against_measurements": "None of these values has been checked against measurements.", "atoms_in_the_cell": {"As": 28, "Se": 33, "Si": 7, "Te": 14}, "shows_crystalline_order": false, "formation_energy_ev_per_atom": -0.072, "r2scan_gap_ev": 1.175, "r2scan_gap_without_tail_states_ev": 1.596, "hse06_gap_ev": 1.582, "hse06_gap_without_tail_states_ev": 2.052, "relaxation": {"converged": true, "steps": 15, "energy_change_ev": -2.849, "largest_force_left_ev_per_angstrom": 0.059}, "structure_from_the_learned_potential": {"cubic_cell_side_angstrom": 13.771, "positions_angstrom": {"As": [[5.009, 11.971, 10.799], [8.602, 2.08, 3.46], [3.943, 4.491, 12.057], [8.313, 3.721, 6.385], [1.032, 8.159, 2.165], [12.204, 3.514, 2.651], [0.124, 7.184, 12.489], [12.915, 5.817, 10.65], [8.484, 8.167, 2.101], [4.148, 2.997, 2.941], [10.979, 13.47, 3.083], [7.968, 10.404, 12.92], [5.957, 8.969, 12.667], [0.401, 0.479, 12.279], [4.242, 10.749, 12.821], [13.212, 13.229, 0.578], [0.172, 12.782, 7.518], [10.422, 8.52, 7.673], [12.121, 1.384, 11.172], [9.482, 3.128, 9.641], [9.186, 0.052, 4.777], [10.21, 11.825, 9.612], [13.385, 7.308, 8.735], [10.497, 1.803, 1.902], [2.642, 5.795, 7.294], [5.541, 0.068, 3.97], [1.377, 8.447, 5.64], [6.69, 11.117, 1.942]], "Se": [[12.127, 3.402, 12.542], [7.486, 2.075, 10.504], [9.245, 8.279, 13.627], [5.548, 9.945, 9.51], [6.006, 5.577, 11.374], [13.607, 2.423, 4.31], [4.679, 4.927, 8.216], [10.21, 0.349, 12.265], [11.423, 10.705, 7.902], [9.134, 9.738, 10.64], [3.607, 7.673, 6.102], [0.429, 12.352, 10.82], [6.907, 12.707, 12.022], [8.806, 10.43, 2.879], [6.754, 5.089, 5.103], [10.782, 0.965, 6.384], [8.691, 4.144, 13.434], [3.332, 3.294, 5.216], [1.779, 9.824, 3.712], [0.034, 12.621, 5.118], [6.575, 2.04, 6.869], [5.159, 2.694, 13.143], [5.352, 11.436, 3.936], [8.451, 4.965, 8.47], [3.529, 0.681, 2.791], [8.109, 9.032, 7.082], [12.735, 9.213, 11.878], [10.607, 6.414, 10.99], [2.597, 9.446, 11.631], [0.955, 11.325, 0.659], [11.452, 8.524, 5.44], [8.211, 12.519, 8.442], [1.953, 7.02, 9.278]], "Si": [[0.736, 10.616, 12.269], [7.692, 10.355, 8.891], [10.162, 4.28, 11.682], [6.941, 3.623, 12.07], [12.371, 0.573, 4.775], [5.278, 3.837, 6.29], [12.217, 6.407, 5.217]], "Te": [[12.203, 6.24, 0.519], [12.215, 8.542, 2.046], [3.37, 5.957, 0.413], [11.061, 12.024, 13.408], [4.238, 13.318, 7.273], [0.754, 1.589, 7.853], [7.146, 0.565, 1.887], [3.123, 1.255, 9.138], [0.785, 6.234, 4.104], [2.041, 3.901, 1.601], [5.824, 8.528, 1.538], [10.507, 5.028, 3.998], [2.388, 11.305, 7.5], [12.707, 5.164, 7.349]]}}, "structure_relaxed_by_dft": {"cubic_cell_side_angstrom": 13.771, "positions_angstrom": {"As": [[5.292, 11.866, 11.161], [8.697, 1.787, 3.657], [3.707, 4.187, 11.989], [8.37, 3.808, 6.312], [0.859, 8.51, 2.143], [12.124, 3.31, 2.441], [0.3, 7.148, 12.165], [12.793, 5.797, 10.475], [8.139, 8.073, 2.81], [4.033, 2.827, 2.534], [11.242, 13.28, 3.237], [7.937, 10.459, 13.603], [6.012, 8.954, 13.245], [0.285, 0.543, 12.289], [4.372, 10.824, 13.196], [13.025, 13.294, 0.553], [0.348, 12.913, 7.716], [10.498, 8.797, 7.455], [12.029, 1.311, 11.094], [9.395, 3.168, 9.509], [9.405, 13.576, 4.959], [10.442, 12.196, 8.936], [13.307, 7.27, 8.557], [10.479, 1.471, 1.951], [2.576, 5.9, 6.93], [5.212, 0.113, 4.005], [1.472, 8.838, 5.675], [6.819, 11.106, 2.074]], "Se": [[11.904, 3.295, 12.501], [7.514, 1.999, 10.406], [9.03, 8.095, 0.656], [6.009, 9.764, 10.039], [5.634, 5.332, 11.092], [13.544, 2.528, 4.175], [4.45, 4.782, 7.905], [10.115, 0.121, 12.045], [11.249, 11.013, 6.958], [9.809, 10.228, 10.238], [3.657, 7.853, 5.975], [0.554, 12.397, 10.881], [6.941, 12.712, 12.568], [8.553, 10.359, 3.538], [6.84, 5.167, 5.007], [10.941, 0.924, 6.548], [8.464, 4.257, 13.228], [3.37, 3.331, 4.857], [1.68, 10.172, 3.73], [0.492, 13.057, 5.333], [6.603, 2.123, 6.686], [5.074, 2.425, 12.985], [5.07, 11.658, 4.473], [8.394, 5.06, 8.395], [3.386, 0.543, 2.422], [8.075, 8.876, 7.264], [12.994, 9.226, 11.665], [10.54, 6.456, 11.042], [2.715, 9.378, 12.165], [0.94, 11.583, 0.688], [11.008, 8.45, 5.057], [8.09, 12.567, 8.352], [1.86, 6.754, 9.086]], "Si": [[0.867, 10.666, 12.351], [7.897, 10.377, 8.979], [10.034, 4.295, 11.572], [6.749, 3.521, 11.91], [12.494, 0.63, 4.888], [5.261, 3.824, 5.985], [12.045, 6.432, 4.926]], "Te": [[12.607, 6.397, 0.527], [11.99, 8.786, 1.654], [3.349, 5.776, 0.269], [11.098, 11.893, 13.264], [4.486, 13.021, 7.336], [1.361, 1.531, 8.347], [7.215, 0.256, 2.124], [3.693, 0.777, 9.532], [0.689, 6.633, 4.019], [1.875, 3.8, 1.412], [5.553, 8.613, 2.12], [10.468, 5.058, 3.541], [2.41, 11.237, 7.79], [12.48, 5.23, 7.079]]}}, "run_times": ["a learned potential's quench at 0.5 K/ps in LAMMPS, 4 melts to a run, 4 runs (399 to 401 atoms): 6,061 to 6,212 s each on 4 vCPUs (AMD EPYC).", "a learned potential's quench of 6 small cells in LAMMPS (82 atoms): 209 s on 4 vCPUs (AMD EPYC).", "r²SCAN-D3 relaxation, 6 runs (77 to 83 atoms): 101 to 244 s each on 16 vCPUs (AMD EPYC, Intel Xeon).", "r²SCAN-D3 single point, 6 runs (77 to 83 atoms): 9 to 16 s each on 16 vCPUs (AMD EPYC).", "HSE06 single point, 6 runs (77 to 83 atoms): 24 to 73 s each on 16 vCPUs (AMD EPYC, Intel Xeon)."]}